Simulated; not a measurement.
{"property": "nucleation of a metal on a surface: a small cluster, flat against heaped", "metal": "Bi", "atoms": 2, "substrate": "4H-SiC(0001), with one H on each top Si atom", "series": ["Bi clusters on 4H-SiC(0001), with one H on each top Si atom, by the number of atoms", "Clusters of 2 atoms on 4H-SiC(0001), with one H on each top Si atom, by the metal", "Clusters of 2 Bi atoms, by the substrate"], "slab": "The slab was cut from the bulk crystal, with 4 bilayers and an H-capped back. The lowest bilayer and its H are held. Its cell has 120 atoms. It ends on a hexagonally stacked bilayer, which is one of this polytype's two sorts of terrace.", "method": "Plane-wave PAW DFT, with a dipole correction, a 2×2 k-mesh and 0.03 eV of Gaussian smearing, from which the energies are extrapolated to none. r²SCAN+rVV10 (cutoff 510 eV) chose the structures. PBEsol (510 eV) and rev-vdW-DF2 (510 eV) relaxed those again wherever they give a value, with no wider search. All are on r²SCAN+rVV10's lattice. HSE06+D3(BJ) (510 eV) gives single points on r²SCAN+rVV10's structures. In the DFT code each final energy had a search for lower electronic states with collinear spins, which doesn't try every magnetic order. There is no spin–orbit, zero-point or thermal term, and no vibrations were calculated. The free atom is in each method's lowest state, which needn't be the real atom's.", "search": "The learned potentials PET-MAD-S v1.6.0 and PET-OMat-S v1.0.0 (with D3) and a third one relaxed 350 random, grown and altered starts, and any that split or came within 4.3 Å of its periodic image was dropped. r²SCAN+rVV10 at 450 eV on a 1×1 k-mesh shifted off Γ began to relax 14 of their low structures, and went on with 8, of which 4 had the full settings. A potential also chose some of the relaxations' steps, but every structure here ends on DFT's own forces (at most 0.06 eV/Å, or 0.08 in the other relaxed methods).", "definitions": "A cluster is heaped if an atom sits on top of others, or stands over 1.2 Å above one and clearly further from the slab, so an upright one counts. Any other is called flat, and can be tilted, puckered or even three-dimensional. Either may be a saddle. One under which a bond of the slab has parted counts apart, as reacted. Reactions, alloying and defects weren't searched for. But for their difference, the energies are of the lower of flat and heaped, and a positive binding is a gain.", "known_errors": "This method missed our own marks against measurements. In r²SCAN+rVV10, dimers' binding on metals had a median error of 47% (0.09 eV; always guessing the measured median gives 34%), too strong in 6 of 14, with the right sign in 10 of 11 changes over 0.1 eV. Lone atoms' binding, nearly all on metals, had a median error of 26% (0.53 eV; always guessing the measured median gives 15%), too strong in 21 of 26, with the right sign in 48 of 62 changes over 0.1 eV. Whether the flat cluster of six is the lower gave the observed wetting in 50 of 59 pairs, and wrongly said 'wets' in 9 and 'does not wet' in 0, while guessing that metals alone are wetted gets 50. No nitride, silica or passivated face was among these. A search of twice the effort from another seed, on 25 random pairs of this sort, ended over 0.1 eV lower for 8 of 129 structures and as much higher for 1 (by at most 1.2 eV, or 11% of that one's binding against free atoms). It found 6 forms that the first hadn't, and missed 3. With a denser mesh (and a metal one layer thicker) or a wider sheet, the binding per atom of 12 clusters of four against free atoms moved by at most 0.09 eV (2%). Heaped less flat moved by at most 0.11 eV (10% of its mean size), but for one case whose new search missed the lowest heap, by 2.0 eV.", "doubts": ["Some of these results are doubtful; see the notes after them."], "energies_eV": {"heaped less flat, for the whole cluster (positive if flat is lower)": {"r²SCAN+rVV10": 0.06, "PBEsol": 0.0, "rev-vdW-DF2": 0.05, "HSE06+D3(BJ)": 0.13}, "binding per atom, against lone adatoms": {"r²SCAN+rVV10": 1.09, "PBEsol": 1.5, "rev-vdW-DF2": 1.43, "HSE06+D3(BJ)": 1.11}, "binding of the last atom, against a lone adatom": {"r²SCAN+rVV10": 2.17, "PBEsol": 3.01, "rev-vdW-DF2": 2.86, "HSE06+D3(BJ)": 2.23}, "binding per atom, against free atoms": {"r²SCAN+rVV10": 1.25, "PBEsol": 1.57, "rev-vdW-DF2": 1.6, "HSE06+D3(BJ)": 1.41}}, "agreement_on_the_sign": {"heaped less flat, for the whole cluster (positive if flat is lower)": "too close to tell, as a value is within 0.05 eV of zero", "binding per atom, against lone adatoms": "all 4 methods agree"}, "structures_in_r²SCAN+rVV10": {"surface_cell_ang": [[10.65, 0.0], [-5.33, 9.22]], "flat": {"shape": "a line", "raised_atoms": 0, "distances_between_neighbours_ang": [2.67], "each_atom's_nearest_in_the_slab_ang": ["H 3.30", "H 3.24"], "heights_over_the_clean_slab's_highest_atom_but_H_ang": [4.57, 4.56], "largest_move_of_a_slab_atom_but_H_ang": 0.0, "bader_charge_e": 0.04, "atoms'_Hirshfeld_moments_muB": [0.8, -0.8], "moment_of_the_cell_muB": 0.0, "highest_filled_and_lowest_empty_level_on_the_mesh_from_the_vacuum_eV": [-5.56, -3.36], "binding_within_the_cluster_lifted_off_and_frozen_eV": 2.24, "binding_of_that_frozen_cluster_to_the_slab_eV": 0.25, "distance_to_its_periodic_image_ang": 8.4, "atoms_from_its_middle_ang": ["Bi -1.12 0.73 0.00", "Bi 1.12 -0.73 0.00"], "nearest_slab_atoms_ang": ["H 0.74 -1.70 -3.07", "H -1.92 -0.16 -3.07", "H 0.75 1.39 -3.07"]}, "heaped": {"shape": "a line", "raised_atoms": 1, "distances_between_neighbours_ang": [2.67], "each_atom's_nearest_in_the_slab_ang": ["H 5.19", "H 3.26"], "heights_over_the_clean_slab's_highest_atom_but_H_ang": [6.48, 4.34], "largest_move_of_a_slab_atom_but_H_ang": 0.01, "bader_charge_e": 0.02, "atoms'_Hirshfeld_moments_muB": [-0.8, 0.8], "moment_of_the_cell_muB": 0.0, "highest_filled_and_lowest_empty_level_on_the_mesh_from_the_vacuum_eV": [-5.58, -3.33], "binding_within_the_cluster_lifted_off_and_frozen_eV": 2.24, "binding_of_that_frozen_cluster_to_the_slab_eV": 0.19, "distance_to_its_periodic_image_ang": 9.3, "atoms_from_its_middle_ang": ["Bi -0.79 0.01 1.07", "Bi 0.79 -0.01 -1.07"], "nearest_slab_atoms_ang": ["H 0.41 -1.54 -3.92", "H 0.41 1.55 -3.92", "H 3.08 0.00 -3.92"]}}, "states_in_HSE06+D3(BJ)": {"flat": {"moment_of_the_cell_muB": 0.0, "highest_filled_and_lowest_empty_level_on_the_mesh_from_the_vacuum_eV": [-5.7, -3.18]}, "heaped": {"moment_of_the_cell_muB": 0.0, "highest_filled_and_lowest_empty_level_on_the_mesh_from_the_vacuum_eV": [-5.7, -3.15]}, "clean slab": {"band_edges_from_the_vacuum_on_a_3x3_mesh_through_Gamma_eV": [-6.5, -3.08]}, "D3's_part_of_heaped_less_flat_which_can_jump_with_coordination_eV": 0.15}, "lone_adatom": {"binding_against_the_free_atom_eV": {"r²SCAN+rVV10": 0.16, "PBEsol": 0.07, "rev-vdW-DF2": 0.17, "HSE06+D3(BJ)": 0.3}, "in_r²SCAN+rVV10": {"each_atom's_nearest_in_the_slab_ang": ["H 3.32"], "heights_over_the_clean_slab's_highest_atom_but_H_ang": [4.3], "largest_move_of_a_slab_atom_but_H_ang": 0.0, "bader_charge_e": 0.03, "atoms'_Hirshfeld_moments_muB": [2.8], "moment_of_the_cell_muB": 3.0, "highest_filled_and_lowest_empty_level_on_the_mesh_from_the_vacuum_eV": [-5.4, -3.34]}}, "free_atom's_unpaired_electrons": {"r²SCAN+rVV10": 3.0, "PBEsol": 3.0, "rev-vdW-DF2": 3.0, "HSE06+D3(BJ)": 3.0}, "clean_slab_in_r²SCAN+rVV10": {"band_edges_from_the_vacuum_on_a_3x3_mesh_through_Gamma_eV": [-6.13, -3.29]}, "notes_on_the_results": {"doubts": ["With 1 Bi a reacted structure lies lower in r²SCAN+rVV10, so the intact ones that the energies use are only metastable."]}, "run_times": ["relaxations with a learned potential, and not DFT, 6 runs (121 to 122 atoms): 1 to 7 s each on one shared H100.", "search for a cluster's structures on the learned potential PET-MAD-S v1.6.0, 2 runs (121 to 122 atoms): 268 to 344 s each on 8 vCPUs (Intel Xeon).", "search for a cluster's structures on the learned potential PET-OMat-S v1.0.0, 2 runs (121 to 122 atoms): 221 to 394 s each on 8 vCPUs (AMD EPYC, Intel Xeon).", "r²SCAN+rVV10 points of a first look at a cluster, in the DFT code, 6 runs (121 to 122 atoms): 12 to 21 s each on one H100.", "r²SCAN+rVV10 points of a first look at a cluster (first steps chosen on PET-MAD-S v1.6.0, corrected to them), in the DFT code, 9 runs (121 to 122 atoms): 19 to 24 s each on one H100.", "r²SCAN+rVV10 points of a first look at a cluster (first steps chosen on PET-OMat-S v1.0.0, corrected to them), in the DFT code, 7 runs (121 to 122 atoms): 18 to 24 s each on one H100.", "r²SCAN+rVV10 points that relax a cluster (first steps chosen on PET-OMat-S v1.0.0, corrected to them), in the DFT code, 4 runs (121 to 122 atoms): 14 to 35 s each on one H100.", "r²SCAN+rVV10 points that relax a cluster, in the DFT code, 4 runs (121 to 122 atoms): 8 to 15 s each on one H100.", "r²SCAN+rVV10 points that relax a cluster (first steps chosen on PET-MAD-S v1.6.0, corrected to them), in the DFT code, 2 runs (122 atoms): 20 to 21 s each on one H100.", "r²SCAN+rVV10 points that relax a cluster, with the search for lower states, in the DFT code, 3 runs (121 to 122 atoms): 23 to 38 s each on one H100.", "r²SCAN+rVV10 points that relax a cluster, with the search for lower states (first steps chosen on PET-MAD-S v1.6.0, corrected to them), in the DFT code, 3 runs (121 to 122 atoms): 39 to 42 s each on one H100.", "PBEsol points that relax a cluster, with the search for lower states, in the DFT code, 2 runs (121 to 122 atoms): 21 to 22 s each on one H100.", "rev-vdW-DF2 points that relax a cluster, with the search for lower states, in the DFT code, 2 runs (121 to 122 atoms): 19 to 22 s each on one H100.", "HSE06+D3(BJ) single point of a cluster on its slab, with the search for lower states, in the DFT code, 3 runs (121 to 122 atoms): 43 to 84 s each on one H100.", "r²SCAN+rVV10 single points of a cluster lifted off its slab, with the search for lower states, in the DFT code, 2 runs (2 atoms): 10 to 12 s each on one H100.", "PBEsol points that relax a cluster, with the search for lower states (first steps chosen on PET-MAD-S v1.6.0, corrected to them), in the DFT code (122 atoms): 46 s on one H100.", "rev-vdW-DF2 points that relax a cluster, with the search for lower states (first steps chosen on PET-MAD-S v1.6.0, corrected to them), in the DFT code (122 atoms): 31 s on one H100.", "r²SCAN+rVV10 relaxation of a clean slab (120 atoms): 79 s on 16 vCPUs (AMD EPYC).", "test of whether clusters break a slab's bonds, on the learned potential PET-MAD-S v1.6.0 (124 atoms): 154 s on 4 vCPUs (AMD EPYC).", "test of whether clusters break a slab's bonds, on the learned potential PET-OMat-S v1.0.0 (124 atoms): 174 s on 4 vCPUs (AMD EPYC).", "drawing of a cluster's random starts, 8 runs (121 to 124 atoms): 2 to 5 s each on 4 vCPUs (AMD EPYC, Intel Xeon).", "r²SCAN+rVV10 points that relax a cluster, with the search for lower states (first steps chosen on PET-OMat-S v1.0.0, corrected to them), in the DFT code (121 atoms): 38 s on one H100.", "PBEsol relaxation of a clean slab, 2 runs (120 atoms): 12 to 90 s each on 16 vCPUs (AMD EPYC).", "rev-vdW-DF2 relaxation of a clean slab, 2 runs (120 atoms): 23 to 136 s each on 16 vCPUs (AMD EPYC).", "r²SCAN+rVV10 single point of a clean slab, with the search for lower states, in the DFT code (120 atoms): 78 s on 16 vCPUs (AMD EPYC).", "r²SCAN+rVV10 states of a free atom in the DFT code (1 atoms): 66 s on 8 vCPUs (AMD EPYC).", "r²SCAN+rVV10 single point of a clean slab, for its band edges, in the DFT code (120 atoms): 10 s on one H200.", "PBEsol single point of a clean slab, with the search for lower states, in the DFT code (120 atoms): 57 s on 16 vCPUs (AMD EPYC).", "PBEsol states of a free atom in the DFT code (1 atoms): 16 s on 8 vCPUs (AMD EPYC).", "rev-vdW-DF2 single point of a clean slab, with the search for lower states, in the DFT code (120 atoms): 67 s on 16 vCPUs (AMD EPYC).", "rev-vdW-DF2 states of a free atom in the DFT code (1 atoms): 38 s on 8 vCPUs (AMD EPYC).", "HSE06+D3(BJ) single point of a clean slab, with the search for lower states, in the DFT code (120 atoms): 38 s on one H200.", "HSE06+D3(BJ) states of a free atom in the DFT code (1 atoms): 33 s on 8 vCPUs (AMD EPYC).", "HSE06+D3(BJ) single point of a clean slab, for its band edges, in the DFT code (120 atoms): 13 s on one H200."]}